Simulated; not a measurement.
{"formula": "Hf10Sn7", "space_group": "P-31m", "property": "Bader charges", "method": {"name": "r²SCAN, with Bader's analysis of the density", "program": "our DFT code", "known_error": "In our tests on over 100 crystals, our DFT code's and VASP's mean charges of an element differed by 0.01 e in the median, and by about 0.3 e at most, in perchlorates, where our DFT code's match a calculation with all the electrons."}, "notes": ["Sites are numbered by element in the order of the structure's list, and are given only where an element's atoms differ by 0.05 e or more.", "A Bader charge is not an oxidation state: in a salt it's usually smaller, and in an alloy it also counts how the atoms share the space.", "Our own script averages the atoms' charges, and gives any maximum of the density on a bond between two like atoms of a non-metal or metalloid to those atoms.", "Electrons between the atoms, as in an electride, count as an atom's unless the density has a maximum there.", "The values leave out spin–orbit coupling."], "structure": {"cell": {"a": 8.554, "c": 5.86}, "sites": [["Hf", "2c", "1/3", "2/3", 0], ["Hf", "2d", "1/3", "2/3", 0.5], ["Hf", "6k", 0.2673, 0, 0.2723], ["Sn", "1a", 0, 0, 0], ["Sn", "6k", 0.3883, 0, 0.7588]], "relaxed_in": "r²SCAN", "starting_structure": "a guess, made by putting other elements into another crystal's structure, and relaxing or resizing it with learned potentials"}, "values": {"mean_charges_e": {"Hf": 1.09, "Sn": -1.56}, "charges_of_unlike_sites_e": {"Hf1": 0.95, "Hf2": 0.95, "Hf3": 1.18, "Sn1": -1.49, "Sn2": -1.57}, "mean_basin_volumes_Å3": {"Hf": 17.5, "Sn": 28.1}}, "ground_state": {"method": "r²SCAN", "program": "our DFT code", "energy_above_hull_meV_per_atom": 9, "magnetic_order": "none"}, "run_times": {"this_property": ["Our DFT code, r²SCAN single point with Bader charges (17 atoms, 324 k-points): 32 s on 16 vCPUs (Intel Xeon)."]}}